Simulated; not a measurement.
{"material": "Cmc2₁ SrBi₂Ta₂O₉(100) on Pm-3m Rb₃AuO(100)", "family": "junctions of semiconductors and insulators", "design": {"substrate": "Rb3AuO", "film": "SrBi2Ta2O9", "fit": 1}, "method": "One abrupt interface between two stoichiometric slabs in vacuum, at 0 K, with the film strained to the substrate. Indices are on the axes of each space group's standard setting. Each crystal was relaxed beforehand in r²SCAN+rVV10 in VASP. The learned potential PET-MAD ranked its faces and endings, and with D3 chose the arrangement, and but for magnetic metals and some other magnets set the film's thinning and inner displacements and each slab's far face, which DFT holds as they are. r²SCAN+rVV10 in our DFT code (PAW, 480 eV, dipole correction) relaxed up to 6 Å on each side of the interface, and the same atoms of each slab alone, for up to three pairs of endings. The values are those of the pair with the highest work of separation less the cost of its two cuts, which is the potential's less what the bare slabs gain in DFT. A further search with PET-MAD and D3 then tried Rb₃AuO(100) with further neutral cuts. Its best pair of endings was relaxed in the same way, with its next if that was within 0.5 J/m², unless the potential put them over 1.5 J/m² behind the first search's best. They're ranked against single points of the first search's leading pair on that build, whose relaxed bare film they use where they share it. In that ranking the cuts' costs are from the bare slabs' DFT energies. Any lead of under 0.4 J/m² then counts as a tie, as does one against a further pair that rests on the cost of a slab whose two faces are unlike. Band edges are those of the unstrained bulk crystals in HSE06, plus any spin–orbit shift, lined up by the atoms' potentials in each slab's middle, and followed to the interface along any field there. The spin–orbit shifts of Rb₃AuO and SrBi₂Ta₂O₉ are HSE06's own, on that build. They're how far the whole zone's edges move, against the mean potential, when the coupling is turned on.", "check_against_measurements": {"summary": "The valence offsets were compared with published measurements on 103 pairs, whatever face was measured, and the conduction offsets on 40, many of them derived from measured gaps. They were 0.91 and 0.93 eV off (root mean square). Half of the valence offsets were within 0.38 eV, but 19 missed by over 1 eV, and the worst by 3.9 eV. Sorted afterwards, those with a face that is said to be made neutral by a partly filled plane, or with a warning of a field, did no better than predicting no change, and those with a gap of over 6 eV were about 1.2 eV off. The work and the dipole are unchecked. About a fifth of the library was added after this comparison: most of its magnets, ordered alloys and semimetals, every crystal of over 24 atoms, and those with Pr, Nd or a noble gas.", "properties": {"valence offset": {"bar": "missed, with a mean error in a change of 0.92 eV, against a bar of 0.35 and 1.76 for predicting no change", "least_change_taken_as_resolved": "0.95 eV"}, "conduction offset": {"bar": "missed, with a mean error in a change of 0.70 eV, against a bar of 0.35 and 1.42 for predicting no change", "least_change_taken_as_resolved": "0.95 eV"}}}, "known_limit": "Our DFT code often warns that a k-mesh, which is shifted off Γ, lacks the crystal's symmetry. For 107 bulk crystals with that warning, the HSE06 gaps were within 0.1 eV of VASP's. Its effect on the slabs is untested.", "warnings": ["Only those faces of SrBi₂Ta₂O₉ that have small cells were tried, so it may have one of lower energy.", "Nothing tests how far the two crystals would react in time, or whether this interface could be grown. Other faces, endings or oxygen contents can give very different values."], "caution": "Some of these results are doubtful; see the notes after them.", "substrate": {"formula": "Rb3AuO", "space_group": "Pm-3m", "lattice_lengths_A": [5.462, 5.462, 5.462], "face": "(100)", "cells_in_the_ending": 2, "outer_planes_before_relaxing": "Rb₄O₂, Rb₂Au₂ at 2.7 Å", "on_the_relaxed_bare_face": "each element's outermost atom lies at a depth of 0.0 Å for Rb, 0.1 Å for O and 2.7 Å for Au", "hse06_gap_eV": 0.95, "r2scan_rvv10_gap_without_spin_orbit_coupling_eV": 0.21, "spin_orbit_coupling_included": true, "bare_ionisation_energy_eV": 2.76, "bare_electron_affinity_eV": 1.81}, "film": {"formula": "SrBi2Ta2O9", "space_group": "Cmc2_1", "lattice_lengths_A": [24.755, 5.533, 5.518], "face": "(100)", "cells_in_the_ending": 1, "outer_planes_before_relaxing": "O₂, Bi₂ at 1.3 Å, O₂ at 2.3 Å (the cut goes through a plane of O₄, and leaves it partly filled, with O₂)", "on_the_relaxed_bare_face": "each element's outermost atom lies at a depth of 0.0 Å for O, 1.1 Å for Bi, 4.2 Å for Ta and 6.3 Å for Sr", "note": "The lattice lengths are the unstrained crystal's, and the bare levels the strained film's.", "hse06_gap_eV": 3.74, "r2scan_rvv10_gap_without_spin_orbit_coupling_eV": 2.91, "spin_orbit_coupling_included": true, "bare_ionisation_energy_eV": null, "bare_electron_affinity_eV": null}, "fit": "2 cells of SrBi₂Ta₂O₉(100) on 2 of Rb₃AuO(100), with [001] along [001], in 59.7 Å² and 162 atoms; the film is strained by −1.0% and −1.3% in the plane and +1.2% along its normal", "values": {"valence_offset_eV": -1.03, "conduction_offset_eV": 1.76, "work_of_separation_J_per_m2": null, "shortest_distance_across_A": 2.13, "interface_dipole_eV": null, "alignment": "straddling (type I), with the lower conduction edge in Rb₃AuO and the higher valence edge in Rb₃AuO"}, "standard_errors": {}, "definitions": {"valence_offset_eV": "The film's valence edge less the substrate's.", "conduction_offset_eV": "The film's conduction edge less the substrate's.", "work_of_separation_J_per_m2": "The energy to part the interface into two relaxed slabs, with the film still strained.", "shortest_distance_across_A": "The shortest distance between an atom of the substrate and one of the film.", "interface_dipole_eV": "How far joining raises the film's levels against the substrate's, from where a common vacuum level puts them."}, "search": ["Rb₃AuO ends, before relaxing and in 2 cells of its face, in Rb₄O₂, Rb₂Au₂ at 2.7 Å", "SrBi₂Ta₂O₉ ends, before relaxing and in one cell of its face, in O₂, Bi₂ at 1.3 Å, O₂ at 2.3 Å (the cut goes through a plane of O₄, and leaves it partly filled, with O₂)"], "other_endings": null, "bonding": "shortest distance across 2.13 Å (Bi–O, the film's atom first); contacts within 1.17 times their covalent radii and 0.7 Å of both atoms' shortest: Bi–O 3.4 per nm² at 2.13 Å, O–Rb 13.4 per nm² at 2.62–2.86 Å", "structure": {"cell_A": [[0.0, 5.462, 0.0], [-10.925, 0.0, 0.0], [0.0, 0.0, 64.8]], "symbols": "Rb Au Rb Au Rb Rb O Rb Rb O Rb Au Rb Au Rb Rb O Rb Rb O Rb Au Rb Au Rb Rb O Rb Rb O Rb Au Rb Au Rb Rb O Rb Rb O Rb Au Rb Au Rb Rb O Rb Rb O O O Bi Bi O O Ta Ta O O O O Sr Sr O O O O O O Ta Ta O O Bi Bi O O O O Bi Bi O O Ta Ta O O O O Sr Sr O O O O Ta Ta O O O O Bi Bi O O O O Bi Bi O O Ta Ta O O O O Sr Sr O O O O O O Ta Ta O O Bi Bi O O O O Bi Bi O O Ta Ta O O O O Sr Sr O O O O Ta Ta O O O O Bi Bi O O", "substrate_atoms": 50, "positions_from_the_learned_potential_A": [[-2.73, 2.73, 6.74], [-0.02, 0.01, 7.11], [-8.19, 2.74, 6.74], [-5.48, 0.01, 7.11], [-10.92, 2.73, 9.48], [-2.73, 0.0, 9.49], [-2.73, 2.73, 9.34], [-5.46, 2.73, 9.49], [-8.19, 0.0, 9.48], [-8.19, 2.73, 9.33], [-2.73, 2.73, 12.15], [0.0, 0.0, 12.15], [-8.19, 2.73, 12.15], [-5.46, 0.0, 12.15], [0.0, 2.73, 14.88], [-2.73, 0.0, 14.88], [-2.73, 2.73, 14.88], [-5.46, 2.73, 14.88], [-8.19, 0.0, 14.88], [-8.19, 2.73, 14.88], [-2.73, 2.73, 17.61], [0.0, 0.0, 17.61], [-8.19, 2.73, 17.61], [-5.46, 0.0, 17.61], [0.0, 2.73, 20.35], [-2.73, 0.0, 20.35], [-2.73, 2.73, 20.35], [-5.46, 2.73, 20.35], [-8.19, 0.0, 20.35], [-8.19, 2.73, 20.35], [-2.73, 2.73, 23.08], [0.0, 0.0, 23.08], [-8.19, 2.73, 23.08], [-5.46, 0.0, 23.08], [0.0, 2.73, 25.81], [-2.73, 0.0, 25.81], [-2.73, 2.73, 25.81], [-5.46, 2.73, 25.81], [-8.19, 0.0, 25.81], [-8.19, 2.73, 25.81], [-2.74, 2.72, 28.47], [-0.02, 5.46, 28.37], [-8.19, 2.73, 28.47], [-5.49, 0.0, 28.37], [-0.01, 2.74, 30.81], [-2.88, 5.46, 31.09], [-2.58, 2.71, 31.4], [-5.48, 2.73, 30.83], [-8.34, 0.02, 31.11], [-8.05, 2.74, 31.42], [-6.59, 4.19, 58.06], [-1.87, 1.46, 58.06], [-6.0, 2.55, 56.98], [-2.46, 5.28, 56.98], [-6.22, 0.19, 55.65], [-2.24, 2.92, 55.65], [-5.63, 0.17, 53.86], [-2.83, 2.9, 53.85], [-4.34, 1.68, 53.93], [-4.12, 4.41, 53.92], [-6.88, 4.22, 53.37], [-1.57, 1.49, 53.37], [-2.86, 0.1, 51.75], [-5.59, 2.84, 51.75], [-3.09, 2.95, 51.75], [-5.37, 0.22, 51.75], [-1.62, 1.45, 50.02], [-6.85, 4.19, 50.02], [-4.06, 4.46, 49.63], [-4.4, 1.73, 49.62], [-2.85, 2.9, 49.62], [-5.6, 0.17, 49.62], [-2.53, 2.96, 47.77], [-5.93, 0.22, 47.77], [-2.66, 5.31, 46.76], [-5.69, 2.59, 46.74], [-4.15, 4.07, 45.51], [-4.25, 1.35, 45.5], [-1.53, 1.35, 45.47], [-6.88, 4.07, 45.46], [-2.96, 2.59, 44.24], [-5.39, 5.3, 44.21], [-3.2, 0.21, 43.21], [-5.26, 2.97, 43.21], [-2.87, 0.17, 41.35], [-5.58, 2.9, 41.35], [-1.66, 1.73, 41.35], [-6.8, 4.46, 41.34], [-4.12, 4.19, 40.95], [-4.35, 1.46, 40.96], [-5.59, 0.1, 39.22], [-2.86, 2.84, 39.22], [-5.82, 2.95, 39.23], [-2.64, 0.22, 39.22], [-4.34, 1.45, 37.5], [-4.13, 4.21, 37.55], [-5.57, 2.9, 37.07], [-2.86, 0.17, 37.12], [-6.81, 4.45, 37.12], [-1.65, 1.7, 37.08], [-5.2, 3.01, 35.27], [-3.27, 0.09, 35.23], [-5.21, 5.4, 34.39], [-3.18, 2.71, 33.42], [-4.62, 1.32, 32.89], [-4.54, 4.19, 32.84], [-1.13, 4.19, 58.06], [-7.34, 1.46, 58.06], [-0.54, 2.55, 56.98], [-7.92, 5.28, 56.98], [-0.76, 0.19, 55.65], [-7.7, 2.92, 55.65], [-0.16, 0.17, 53.86], [-8.29, 2.9, 53.85], [-9.81, 1.68, 53.93], [-9.58, 4.41, 53.92], [-1.42, 4.22, 53.37], [-7.04, 1.49, 53.37], [-8.32, 0.1, 51.75], [-0.13, 2.84, 51.75], [-8.55, 2.95, 51.75], [-10.83, 0.22, 51.75], [-7.08, 1.45, 50.02], [-1.39, 4.19, 50.02], [-9.53, 4.46, 49.63], [-9.86, 1.73, 49.62], [-8.31, 2.9, 49.62], [-0.14, 0.17, 49.62], [-7.99, 2.96, 47.77], [-0.46, 0.22, 47.77], [-8.13, 5.31, 46.76], [-0.23, 2.59, 46.74], [-9.61, 4.07, 45.51], [-9.72, 1.35, 45.5], [-6.99, 1.35, 45.47], [-1.42, 4.07, 45.46], [-8.42, 2.59, 44.24], [-10.85, 5.3, 44.21], [-8.66, 0.21, 43.21], [-10.72, 2.97, 43.21], [-8.33, 0.17, 41.35], [-0.12, 2.9, 41.35], [-7.13, 1.73, 41.35], [-1.34, 4.46, 41.34], [-9.58, 4.19, 40.95], [-9.81, 1.46, 40.96], [-0.13, 0.1, 39.22], [-8.32, 2.84, 39.22], [-0.36, 2.95, 39.23], [-8.1, 0.22, 39.22], [-9.8, 1.45, 37.5], [-9.59, 4.21, 37.55], [-0.1, 2.9, 37.07], [-8.33, 0.17, 37.11], [-1.35, 4.45, 37.12], [-7.11, 1.71, 37.08], [-10.66, 3.0, 35.27], [-8.74, 0.1, 35.23], [-10.69, 5.43, 34.4], [-8.66, 2.74, 33.44], [-10.1, 1.34, 32.9], [-10.03, 4.21, 32.84]], "relaxed_positions_A": [[-2.73, 2.73, 6.74], [-0.02, 0.01, 7.11], [-8.19, 2.74, 6.74], [-5.48, 0.01, 7.11], [-10.92, 2.73, 9.48], [-2.73, 0.0, 9.49], [-2.73, 2.73, 9.34], [-5.46, 2.73, 9.49], [-8.19, 0.0, 9.48], [-8.19, 2.73, 9.33], [-2.73, 2.73, 12.15], [0.0, 0.0, 12.15], [-8.19, 2.73, 12.15], [-5.46, 0.0, 12.15], [0.0, 2.73, 14.88], [-2.73, 0.0, 14.88], [-2.73, 2.73, 14.88], [-5.46, 2.73, 14.88], [-8.19, 0.0, 14.88], [-8.19, 2.73, 14.88], [-2.73, 2.73, 17.61], [0.0, 0.0, 17.61], [-8.19, 2.73, 17.61], [-5.46, 0.0, 17.61], [0.0, 2.73, 20.35], [-2.73, 0.0, 20.35], [-2.73, 2.73, 20.35], [-5.46, 2.73, 20.35], [-8.19, 0.0, 20.35], [-8.19, 2.73, 20.35], [-2.73, 2.73, 23.08], [0.0, 0.0, 23.08], [-8.19, 2.73, 23.08], [-5.46, 0.0, 23.08], [0.0, 2.73, 25.81], [-2.73, 0.0, 25.81], [-2.73, 2.73, 25.81], [-5.46, 2.73, 25.81], [-8.19, 0.0, 25.81], [-8.19, 2.73, 25.81], [-2.73, 2.74, 28.52], [0.01, 5.46, 28.27], [-8.19, 2.74, 28.52], [-5.45, -0.0, 28.27], [-0.0, 2.72, 30.77], [-2.63, 5.47, 31.32], [-2.6, 2.73, 31.38], [-5.47, 2.72, 30.77], [-8.09, 0.01, 31.32], [-8.07, 2.73, 31.39], [-6.61, 4.18, 57.96], [-1.89, 1.46, 57.96], [-6.01, 2.55, 56.88], [-2.48, 5.28, 56.88], [-6.24, 0.18, 55.55], [-2.25, 2.92, 55.55], [-5.64, 0.17, 53.76], [-2.84, 2.9, 53.75], [-4.36, 1.67, 53.83], [-4.13, 4.4, 53.82], [-6.9, 4.22, 53.28], [-1.59, 1.49, 53.28], [-2.87, 0.1, 51.65], [-5.6, 2.84, 51.65], [-3.11, 2.95, 51.65], [-5.39, 0.21, 51.65], [-1.63, 1.45, 49.92], [-6.86, 4.19, 49.92], [-4.08, 4.46, 49.53], [-4.41, 1.73, 49.53], [-2.86, 2.89, 49.52], [-5.61, 0.16, 49.53], [-2.54, 2.96, 47.67], [-5.94, 0.21, 47.67], [-2.68, 5.31, 46.67], [-5.7, 2.58, 46.64], [-4.17, 4.07, 45.41], [-4.27, 1.35, 45.41], [-1.54, 1.35, 45.37], [-6.9, 4.07, 45.36], [-2.97, 2.59, 44.14], [-5.41, 5.3, 44.11], [-3.21, 0.2, 43.11], [-5.27, 2.97, 43.11], [-2.88, 0.16, 41.26], [-5.59, 2.89, 41.26], [-1.68, 1.72, 41.26], [-6.81, 4.46, 41.25], [-4.13, 4.19, 40.85], [-4.36, 1.45, 40.86], [-5.61, 0.1, 39.13], [-2.87, 2.84, 39.13], [-5.84, 2.95, 39.13], [-2.66, 0.21, 39.13], [-4.36, 1.44, 37.39], [-4.13, 4.19, 37.45], [-5.59, 2.9, 36.99], [-2.88, 0.16, 37.03], [-6.8, 4.47, 37.02], [-1.68, 1.72, 36.98], [-5.21, 3.03, 35.18], [-3.3, 0.09, 35.14], [-5.26, 5.4, 34.34], [-3.26, 2.73, 33.41], [-4.66, 1.32, 32.84], [-4.6, 4.21, 32.76], [-1.15, 4.18, 57.96], [-7.35, 1.46, 57.96], [-0.55, 2.55, 56.88], [-7.94, 5.28, 56.88], [-0.77, 0.18, 55.55], [-7.71, 2.92, 55.55], [-0.18, 0.17, 53.76], [-8.31, 2.9, 53.75], [-9.82, 1.67, 53.83], [-9.59, 4.4, 53.82], [-1.44, 4.22, 53.28], [-7.05, 1.49, 53.28], [-8.34, 0.1, 51.65], [-0.14, 2.84, 51.65], [-8.57, 2.95, 51.65], [-10.85, 0.21, 51.65], [-7.09, 1.45, 49.92], [-1.4, 4.19, 49.92], [-9.54, 4.46, 49.53], [-9.87, 1.73, 49.53], [-8.32, 2.89, 49.52], [-0.15, 0.16, 49.53], [-8.0, 2.96, 47.67], [-0.48, 0.21, 47.67], [-8.14, 5.31, 46.67], [-0.24, 2.58, 46.64], [-9.63, 4.07, 45.41], [-9.73, 1.35, 45.41], [-7.0, 1.35, 45.37], [-1.44, 4.07, 45.36], [-8.43, 2.59, 44.14], [-10.87, 5.3, 44.11], [-8.67, 0.2, 43.11], [-10.73, 2.97, 43.11], [-8.34, 0.16, 41.26], [-0.13, 2.89, 41.26], [-7.14, 1.72, 41.26], [-1.35, 4.46, 41.25], [-9.6, 4.19, 40.85], [-9.82, 1.45, 40.86], [-0.14, 0.1, 39.13], [-8.33, 2.84, 39.13], [-0.37, 2.95, 39.13], [-8.12, 0.21, 39.13], [-9.82, 1.44, 37.39], [-9.59, 4.19, 37.45], [-0.12, 2.9, 36.99], [-8.34, 0.16, 37.03], [-1.34, 4.47, 37.02], [-7.14, 1.72, 36.98], [-10.67, 3.03, 35.18], [-8.76, 0.09, 35.14], [-10.72, 5.4, 34.34], [-8.72, 2.73, 33.41], [-10.13, 1.32, 32.84], [-10.07, 4.21, 32.76]], "largest_force_eV_per_A": 0.026}, "notes_on_the_results": {"warnings": ["In the slab of SrBi₂Ta₂O₉, the elements' potentials have shifted from the bulk's by amounts that differ by 0.25 eV, and their mean places its edges.", "SrBi₂Ta₂O₉'s bare levels, and so the dipole, are those of its partly filled plane, and may be far from a real surface's. So may the line-up, where the crystals hardly bond.", "The comparison with measurements was made on an earlier build than this pair's runs, and wasn't repeated on theirs.", "The comparison with measurements had no search of the whole zone, and took every spin–orbit shift from r²SCAN, so it doesn't test how the edges of Rb₃AuO and SrBi₂Ta₂O₉ are found here."], "why_null": "Values of bare_ionisation_energy_eV, bare_electron_affinity_eV, work_of_separation_J_per_m2, interface_dipole_eV and other_endings that aren't known to be sound are left out."}, "run_times": ["structure search with the learned potential PET-MAD and D3 (162 atoms): 895 s on 16 vCPUs (AMD EPYC).", "r²SCAN+rVV10 potentials and edges of a bulk crystal in our DFT code, 2 runs (5 to 28 atoms): 10 to 16 s each on 16 vCPUs (AMD EPYC, Intel Xeon).", "HSE06 band edges of a bulk crystal in our DFT code (5 atoms): 9 s on 16 vCPUs (AMD EPYC).", "HSE06 band edges of a bulk crystal in our DFT code (28 atoms): 33 s on 60 vCPUs (AMD EPYC).", "r²SCAN+rVV10 relaxation of a slab in our DFT code, 5 runs (50 to 162 atoms): 53 to 767 s each on 16 vCPUs (AMD EPYC).", "r²SCAN+rVV10 single point of a slab in our DFT code, 5 runs (50 to 162 atoms): 27 to 174 s each on 16 vCPUs (AMD EPYC, Intel Xeon).", "structure search with the learned potential PET-MAD and D3 (162 atoms): 469 s on 16 vCPUs (AMD EPYC).", "r²SCAN+rVV10 single point of a slab in our DFT code, 2 runs (162 atoms): 567 to 584 s each on 16 vCPUs (Intel Xeon).", "r²SCAN+rVV10 single point of a slab in our DFT code, 3 runs (50 to 112 atoms): 54 to 372 s each on 8 vCPUs (AMD EPYC, Intel Xeon).", "potentials and band edges of a bulk crystal in our DFT code, in r²SCAN+rVV10, 2 runs (5 to 28 atoms): 3 to 16 s each on 16 vCPUs (AMD EPYC).", "r²SCAN+rVV10 relaxation of a slab in our DFT code (162 atoms): 807 s on 32 vCPUs (Intel Xeon).", "r²SCAN+rVV10 relaxation of a slab in our DFT code (50 atoms): 128 s on 16 vCPUs (Intel Xeon).", "energies of bare slabs, with their faces cut and relaxed, in the learned potential PET-MAD with D3 (50 atoms): 34 s on 4 vCPUs (AMD EPYC).", "HSE06 band edges of Rb₃AuO, at listed points and over the zone, in our DFT code (5 atoms): 11 s on 16 vCPUs (AMD EPYC).", "HSE06 band edges of Rb₃AuO over the zone, without and with spin–orbit coupling, each started from r²SCAN, in our DFT code (5 atoms): 58 s on 16 vCPUs (Intel Xeon).", "HSE06 band edges of SrBi₂Ta₂O₉, at listed points and over the zone, in our DFT code (28 atoms): 77 s on 16 vCPUs (AMD EPYC).", "HSE06 band edges of SrBi₂Ta₂O₉ over the zone, without and with spin–orbit coupling, each started from r²SCAN, in our DFT code (28 atoms): 733 s on 16 vCPUs (Intel Xeon)."]}